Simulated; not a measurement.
{"material": "P6₃mc CdBr₂(0001) on P6₃/mmc BN(0001)", "family": "junctions of semiconductors and insulators", "design": {"substrate": "BN", "film": "CdBr2", "fit": 1}, "method": "One abrupt interface between two stoichiometric slabs in vacuum, at 0 K, with the film strained to the substrate. Each crystal was relaxed beforehand in r²SCAN+rVV10 in VASP. The learned potential PET-MAD ranked its faces and endings, and with D3 chose the arrangement, and but for a ferromagnet set the film's thinning and inner displacements and each slab's far face, which DFT holds as they are. r²SCAN+rVV10 in our DFT code (PAW, 480 eV, dipole correction) relaxed up to 6 Å on each side of the interface, and the same atoms of each slab alone, for up to three pairs of endings. The values are those of the pair with the highest work of separation less what its two cuts cost in the potential. Band edges are those of the unstrained bulk crystals in HSE06, plus any spin–orbit shift from r²SCAN in VASP, lined up by the atoms' potentials in each slab's middle, and followed to the interface along any field there.", "check_against_measurements": {"summary": "The valence offsets were compared with published measurements on 103 pairs, whatever face was measured, and the conduction offsets on 40, many of them derived from measured gaps. They were 0.91 and 0.93 eV off (root mean square). Half of the valence offsets were within 0.38 eV, but 19 missed by over 1 eV, and the worst by 3.9 eV. Sorted afterwards, those with a face that is said to be made neutral by a partly filled plane, or with a warning of a field, did no better than predicting no change, and those with a gap of over 6 eV were about 1.2 eV off. The work and the dipole are unchecked. About a fifth of the library was added after this comparison: most of its magnets, ordered alloys and semimetals, every crystal of over 24 atoms, and those with Pr, Nd or a noble gas.", "properties": {"valence offset": {"bar": "missed, with a mean error in a change of 0.92 eV, against a bar of 0.35 and 1.76 for predicting no change", "least_change_taken_as_resolved": "0.95 eV"}, "conduction offset": {"bar": "missed, with a mean error in a change of 0.70 eV, against a bar of 0.35 and 1.42 for predicting no change", "least_change_taken_as_resolved": "0.95 eV"}}}, "warnings": ["Nothing tests whether the two crystals would react, or whether this interface could be grown. Other faces, endings or oxygen contents can give very different values."], "substrate": {"formula": "BN", "space_group": "P6_3/mmc", "lattice_lengths_A": [2.502, 2.502, 6.471], "face": "(0001)", "cells_in_the_ending": 1, "outer_planes_before_relaxing": "BN, BN at 3.2 Å", "hse06_gap_eV": 5.52, "spin_orbit_coupling_included": false, "bare_ionisation_energy_eV": 6.58, "bare_electron_affinity_eV": 1.07}, "film": {"formula": "CdBr2", "space_group": "P6_3mc", "lattice_lengths_A": [3.99, 3.99, 12.612], "face": "(0001)", "cells_in_the_ending": 1, "outer_planes_before_relaxing": "Br, Cd at 1.6 Å", "hse06_gap_eV": 3.89, "spin_orbit_coupling_included": true, "bare_ionisation_energy_eV": 7.79, "bare_electron_affinity_eV": 3.9}, "fit": "3 cells of CdBr₂(0001) on 7 of BN(0001), with [1-100] along [5-4-10], in 38.0 Å² and 120 atoms; the film is strained by −4.2% and −4.2% in the plane and +4.5% along its normal", "values": {"valence_offset_eV": -1.05, "conduction_offset_eV": -2.68, "work_of_separation_J_per_m2": 0.27, "shortest_distance_across_A": 3.46, "interface_dipole_eV": 0.16, "alignment": "staggered (type II), with the lower conduction edge in CdBr₂ and the higher valence edge in BN"}, "standard_errors": {}, "definitions": {"valence_offset_eV": "The film's valence edge less the substrate's.", "conduction_offset_eV": "The film's conduction edge less the substrate's.", "work_of_separation_J_per_m2": "The energy to part the interface into two relaxed slabs, with the film still strained.", "shortest_distance_across_A": "The shortest distance between an atom of the substrate and one of the film.", "interface_dipole_eV": "How far joining raises the film's levels against the substrate's, from where a common vacuum level puts them."}, "search": ["the learned potential PET-MAD, with D3's dispersion, relaxed 32 placings, and has a work of separation of 0.34 J/m² for this one", "BN ends, before relaxing and in one cell of its face, in BN, BN at 3.2 Å", "CdBr₂ ends, before relaxing and in one cell of its face, in Br, Cd at 1.6 Å"], "other_endings": [], "bonding": "shortest distance across 3.46 Å (Br–B, the film's atom first); contacts within 1.17 times their covalent radii and 0.7 Å of both atoms' shortest: none", "structure": {"cell_A": [[-1.251, 6.501, 0.0], [-5.005, -4.334, 0.0], [0.0, 0.0, 56.0]], "symbols": "B N B N B N B N B N B N B N B N B N B N B N B N B N B N B N B N B N B N B N B N B N B N B N B N B N B N B N B N B N B N B N B N B N B N B N B N B N B N B N B N B N B N Br Cd Br Br Cd Br Br Cd Br Br Cd Br Br Cd Br Br Cd Br Br Cd Br Br Cd Br Br Cd Br Br Cd Br Br Cd Br Br Cd Br", "substrate_atoms": 84, "positions_from_the_learned_potential_A": [[-3.74, -0.72, 6.58], [-2.49, -1.44, 6.58], [-2.51, -1.45, 9.9], [-3.76, -0.73, 9.9], [-3.75, -0.72, 13.27], [-2.5, -1.44, 13.27], [-2.5, -1.44, 16.51], [-3.75, -0.72, 16.51], [-3.76, -0.71, 19.87], [-2.51, -1.43, 19.86], [-2.53, -1.42, 23.18], [-3.78, -0.7, 23.17], [-4.99, 1.44, 6.58], [-3.74, 0.72, 6.58], [-3.76, 0.71, 9.9], [-5.01, 1.44, 9.9], [-5.0, 1.44, 13.27], [-3.75, 0.72, 13.27], [-3.75, 0.72, 16.51], [-5.0, 1.44, 16.51], [-5.01, 1.46, 19.87], [-3.76, 0.73, 19.86], [-3.78, 0.75, 23.19], [-5.03, 1.47, 23.2], [-2.49, 1.44, 6.58], [-1.23, 0.72, 6.58], [-1.26, 0.71, 9.9], [-2.51, 1.44, 9.9], [-2.5, 1.44, 13.27], [-1.25, 0.72, 13.27], [-1.25, 0.72, 16.51], [-2.5, 1.44, 16.51], [-2.51, 1.46, 19.87], [-1.25, 0.73, 19.87], [-1.28, 0.75, 23.19], [-2.53, 1.47, 23.2], [-3.74, 3.61, 6.58], [-2.49, 2.89, 6.58], [-2.51, 2.88, 9.9], [-3.76, 3.6, 9.9], [-3.75, 3.61, 13.27], [-2.5, 2.89, 13.27], [-2.5, 2.89, 16.51], [-3.75, 3.61, 16.51], [-3.76, 3.62, 19.87], [-2.51, 2.9, 19.86], [-2.53, 2.92, 23.19], [-3.78, 3.64, 23.17], [-4.99, -2.89, 6.58], [-4.99, 2.89, 6.58], [-5.01, 2.88, 9.9], [-5.01, -2.9, 9.9], [-5.0, -2.89, 13.27], [-5.0, 2.89, 13.27], [-5.0, 2.89, 16.51], [-5.0, -2.89, 16.51], [-5.01, -2.88, 19.87], [-5.01, 2.9, 19.87], [-5.03, 2.92, 23.19], [-5.03, -2.86, 23.18], [-1.23, 3.61, 6.58], [-4.99, -1.44, 6.58], [-5.01, -1.45, 9.9], [-1.26, 3.6, 9.9], [-1.25, 3.61, 13.27], [-5.0, -1.44, 13.27], [-5.0, -1.44, 16.51], [-1.25, 3.61, 16.51], [-1.25, 3.62, 19.87], [-5.01, -1.43, 19.86], [-5.03, -1.42, 23.19], [-1.28, 3.64, 23.2], [-1.23, -0.72, 6.58], [-1.23, 5.06, 6.58], [-1.26, 5.05, 9.9], [-1.26, -0.73, 9.9], [-1.25, -0.72, 13.27], [-1.25, 5.06, 13.27], [-1.25, 5.06, 16.51], [-1.25, -0.72, 16.51], [-1.25, -0.71, 19.87], [-1.25, 5.07, 19.87], [-1.28, 5.08, 23.2], [-1.28, -0.7, 23.19], [-3.89, -2.28, 49.42], [-2.22, -0.83, 47.78], [-4.3, -0.11, 46.14], [-2.22, -0.83, 42.91], [-3.89, -2.27, 41.26], [-4.31, -0.11, 39.6], [-3.89, -2.28, 36.32], [-2.22, -0.83, 34.66], [-4.31, -0.11, 33.01], [-2.22, -0.85, 29.81], [-3.88, -2.29, 28.18], [-4.31, -0.13, 26.52], [-1.38, 4.95, 49.42], [-4.72, 2.06, 47.78], [-0.55, 0.61, 46.14], [-4.72, 2.06, 42.91], [-1.39, 4.95, 41.26], [-0.56, 0.61, 39.6], [-1.39, 4.95, 36.32], [-4.72, 2.06, 34.66], [-0.55, 0.61, 33.01], [-4.71, 2.04, 29.81], [-1.38, 4.93, 28.19], [-0.54, 0.59, 26.52], [-2.64, 1.34, 49.42], [-0.97, 2.78, 47.78], [-3.05, 3.5, 46.14], [-0.97, 2.78, 42.91], [-2.64, 1.34, 41.26], [-3.06, 3.5, 39.6], [-2.64, 1.34, 36.32], [-0.97, 2.78, 34.66], [-3.06, 3.5, 33.01], [-0.96, 2.76, 29.81], [-2.63, 1.32, 28.18], [-3.05, 3.49, 26.53]], "relaxed_positions_A": [[-3.74, -0.72, 6.58], [-2.49, -1.44, 6.58], [-2.51, -1.45, 9.9], [-3.76, -0.73, 9.9], [-3.75, -0.72, 13.27], [-2.5, -1.44, 13.27], [-2.5, -1.44, 16.51], [-3.75, -0.72, 16.51], [-3.76, -0.71, 19.85], [-2.51, -1.43, 19.85], [-2.53, -1.42, 23.15], [-3.78, -0.69, 23.14], [-4.99, 1.44, 6.58], [-3.74, 0.72, 6.58], [-3.76, 0.71, 9.9], [-5.01, 1.44, 9.9], [-5.0, 1.44, 13.27], [-3.75, 0.72, 13.27], [-3.75, 0.72, 16.51], [-5.0, 1.44, 16.51], [-5.01, 1.46, 19.85], [-3.76, 0.73, 19.85], [-3.78, 0.75, 23.16], [-5.03, 1.47, 23.17], [-2.49, 1.44, 6.58], [-1.23, 0.72, 6.58], [-1.26, 0.71, 9.9], [-2.51, 1.44, 9.9], [-2.5, 1.44, 13.27], [-1.25, 0.72, 13.27], [-1.25, 0.72, 16.51], [-2.5, 1.44, 16.51], [-2.51, 1.46, 19.85], [-1.26, 0.73, 19.85], [-1.27, 0.75, 23.16], [-2.53, 1.47, 23.17], [-3.74, 3.61, 6.58], [-2.49, 2.89, 6.58], [-2.51, 2.88, 9.9], [-3.76, 3.6, 9.9], [-3.75, 3.61, 13.27], [-2.5, 2.89, 13.27], [-2.5, 2.89, 16.51], [-3.75, 3.61, 16.51], [-3.76, 3.62, 19.85], [-2.51, 2.9, 19.85], [-2.53, 2.92, 23.16], [-3.78, 3.64, 23.14], [-4.99, -2.89, 6.58], [-4.99, 2.89, 6.58], [-5.01, 2.88, 9.9], [-5.01, -2.9, 9.9], [-5.0, -2.89, 13.27], [-5.0, 2.89, 13.27], [-5.0, 2.89, 16.51], [-5.0, -2.89, 16.51], [-5.01, -2.88, 19.85], [-5.01, 2.9, 19.85], [-5.03, 2.92, 23.15], [-5.03, -2.86, 23.16], [-1.23, 3.61, 6.58], [-4.99, -1.44, 6.58], [-5.01, -1.45, 9.9], [-1.26, 3.6, 9.9], [-1.25, 3.61, 13.27], [-5.0, -1.44, 13.27], [-5.0, -1.44, 16.51], [-1.25, 3.61, 16.51], [-1.26, 3.62, 19.85], [-5.01, -1.43, 19.85], [-5.03, -1.42, 23.15], [-1.27, 3.64, 23.17], [-1.23, -0.72, 6.58], [-1.23, 5.06, 6.58], [-1.26, 5.05, 9.9], [-1.26, -0.73, 9.9], [-1.25, -0.72, 13.27], [-1.25, 5.06, 13.27], [-1.25, 5.06, 16.51], [-1.25, -0.72, 16.51], [-1.26, -0.71, 19.85], [-1.26, 5.07, 19.85], [-1.27, 5.09, 23.17], [-1.27, -0.69, 23.17], [-3.89, -2.29, 49.44], [-2.22, -0.84, 47.79], [-4.3, -0.12, 46.15], [-2.22, -0.84, 42.93], [-3.89, -2.28, 41.28], [-4.31, -0.12, 39.62], [-3.89, -2.29, 36.34], [-2.22, -0.84, 34.68], [-4.31, -0.12, 33.03], [-2.22, -0.85, 29.83], [-3.89, -2.3, 28.18], [-4.31, -0.14, 26.54], [-1.38, 4.94, 49.44], [-4.72, 2.05, 47.79], [-0.55, 0.6, 46.15], [-4.72, 2.05, 42.93], [-1.39, 4.94, 41.28], [-0.55, 0.6, 39.62], [-1.39, 4.94, 36.34], [-4.72, 2.05, 34.68], [-0.55, 0.6, 33.03], [-4.72, 2.04, 29.83], [-1.38, 4.92, 28.19], [-0.55, 0.58, 26.54], [-2.63, 1.33, 49.44], [-0.97, 2.77, 47.79], [-3.05, 3.49, 46.15], [-0.97, 2.77, 42.93], [-2.64, 1.33, 41.28], [-3.06, 3.49, 39.62], [-2.64, 1.33, 36.34], [-0.97, 2.77, 34.68], [-3.05, 3.49, 33.03], [-0.97, 2.76, 29.83], [-2.64, 1.31, 28.18], [-3.05, 3.48, 26.54]], "largest_force_eV_per_A": 0.046}, "run_times": ["structure search with the learned potential PET-MAD and D3 (120 atoms): 464 s on 16 vCPUs (AMD EPYC).", "r²SCAN+rVV10 potentials and edges of a bulk crystal in our DFT code, 2 runs (4 to 6 atoms): 3 to 5 s each on 16 vCPUs (AMD EPYC).", "HSE06 band edges of a bulk crystal in our DFT code, 2 runs (4 to 6 atoms): 4 to 9 s each on 16 vCPUs (AMD EPYC).", "r²SCAN+rVV10 relaxation of a slab in our DFT code, 3 runs (36 to 120 atoms): 26 to 144 s each on 16 vCPUs (AMD EPYC).", "r²SCAN+rVV10 single point of a slab in our DFT code, 3 runs (36 to 120 atoms): 25 to 188 s each on 16 vCPUs (Intel Xeon)."]}